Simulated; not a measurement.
{"material": "Pbca PdS₂(001) on Pnma Sb₂Se₃(100)", "family": "junctions of semiconductors and insulators", "design": {"substrate": "Sb2Se3", "film": "PdS2", "fit": 1}, "method": "One abrupt interface between two stoichiometric slabs in vacuum, at 0 K, with the film strained to the substrate. Indices are on the axes of each space group's standard setting. Each crystal was relaxed beforehand in r²SCAN+rVV10 in VASP. The learned potential PET-MAD ranked its faces and endings, and with D3 chose the arrangement, and but for magnetic metals and some other magnets set the film's thinning and inner displacements and each slab's far face, which DFT holds as they are. r²SCAN+rVV10 in our DFT code (PAW, 480 eV, dipole correction) relaxed up to 6 Å on each side of the interface, and the same atoms of each slab alone, for up to three pairs of endings. The values are those of the pair with the highest work of separation less the cost of its two cuts, which is the potential's less what the bare slabs gain in DFT. Band edges are those of the unstrained bulk crystals in HSE06, plus any spin–orbit shift from r²SCAN in VASP, lined up by the atoms' potentials in each slab's middle, and followed to the interface along any field there.", "check_against_measurements": {"summary": "The valence offsets were compared with published measurements on 103 pairs, whatever face was measured, and the conduction offsets on 40, many of them derived from measured gaps. They were 0.91 and 0.93 eV off (root mean square). Half of the valence offsets were within 0.38 eV, but 19 missed by over 1 eV, and the worst by 3.9 eV. Sorted afterwards, those with a face that is said to be made neutral by a partly filled plane, or with a warning of a field, did no better than predicting no change, and those with a gap of over 6 eV were about 1.2 eV off. The work and the dipole are unchecked. About a fifth of the library was added after this comparison: most of its magnets, ordered alloys and semimetals, every crystal of over 24 atoms, and those with Pr, Nd or a noble gas.", "properties": {"valence offset": {"bar": "missed, with a mean error in a change of 0.92 eV, against a bar of 0.35 and 1.76 for predicting no change", "least_change_taken_as_resolved": "0.95 eV"}, "conduction offset": {"bar": "missed, with a mean error in a change of 0.70 eV, against a bar of 0.35 and 1.42 for predicting no change", "least_change_taken_as_resolved": "0.95 eV"}}}, "warnings": ["Nothing tests how far the two crystals would react in time, or whether this interface could be grown. Other faces, endings or oxygen contents can give very different values."], "substrate": {"formula": "Sb2Se3", "space_group": "Pnma", "lattice_lengths_A": [11.993, 3.991, 11.636], "face": "(100)", "cells_in_the_ending": 1, "outer_planes_before_relaxing": "Se, SbSe at 0.9 Å, SbSe at 2.0 Å, SbSe at 3.0 Å", "on_the_relaxed_bare_face": "each element's outermost atom lies at a depth of 0.0 Å for Se and 0.9 Å for Sb", "hse06_gap_eV": 1.34, "r2scan_rvv10_gap_without_spin_orbit_coupling_eV": 1.12, "spin_orbit_coupling_included": true, "bare_ionisation_energy_eV": 5.47, "bare_electron_affinity_eV": 4.13}, "film": {"formula": "PdS2", "space_group": "Pbca", "lattice_lengths_A": [5.48, 5.559, 7.543], "face": "(001)", "cells_in_the_ending": 1, "outer_planes_before_relaxing": "S₂, Pd₂ at 0.6 Å, S₂ at 1.2 Å", "on_the_relaxed_bare_face": "each element's outermost atom lies at a depth of 0.0 Å for S and 0.6 Å for Pd", "note": "The lattice lengths are the unstrained crystal's, and the bare levels the strained film's.", "hse06_gap_eV": 0.91, "r2scan_rvv10_gap_without_spin_orbit_coupling_eV": 0.12, "spin_orbit_coupling_included": true, "bare_ionisation_energy_eV": 5.38, "bare_electron_affinity_eV": 4.48}, "fit": "3 cells of PdS₂(001) on 2 of Sb₂Se₃(100), with [110] along [010], in 92.9 Å² and 188 atoms; the film is strained by +2.5% and −0.8% in the plane and −2.2% along its normal", "values": {"valence_offset_eV": 0.16, "conduction_offset_eV": -0.27, "work_of_separation_J_per_m2": 0.29, "shortest_distance_across_A": 3.26, "interface_dipole_eV": 0.07, "alignment": "straddling (type I), with the lower conduction edge in PdS₂ and the higher valence edge in PdS₂"}, "standard_errors": {}, "definitions": {"valence_offset_eV": "The film's valence edge less the substrate's.", "conduction_offset_eV": "The film's conduction edge less the substrate's.", "work_of_separation_J_per_m2": "The energy to part the interface into two relaxed slabs, with the film still strained.", "shortest_distance_across_A": "The shortest distance between an atom of the substrate and one of the film.", "interface_dipole_eV": "How far joining raises the film's levels against the substrate's, from where a common vacuum level puts them."}, "search": ["the learned potential PET-MAD, with D3's dispersion, relaxed 32 placings, and has a work of separation of 0.28 J/m² for this one", "Sb₂Se₃ ends, before relaxing and in one cell of its face, in Se, SbSe at 0.9 Å, SbSe at 2.0 Å, SbSe at 3.0 Å", "PdS₂ ends, before relaxing and in one cell of its face, in S₂, Pd₂ at 0.6 Å, S₂ at 1.2 Å"], "other_endings": [], "bonding": "shortest distance across 3.26 Å (S–Se, the film's atom first); contacts within 1.17 times their covalent radii and 0.7 Å of both atoms' shortest: none", "structure": {"cell_A": [[-7.983, 0.0, 0.0], [-3.991, -11.636, 0.0], [0.0, 0.0, 60.48]], "symbols": "Se Sb Se Se Sb Sb Se Se Sb Se Se Sb Se Se Sb Sb Se Se Sb Se Se Sb Se Se Sb Sb Se Se Sb Se Se Sb Se Se Sb Sb Se Se Sb Se Se Sb Se Se Sb Sb Se Se Sb Se Se Sb Se Se Sb Sb Se Se Sb Se Se Sb Se Se Sb Sb Se Se Sb Se Se Sb Se Se Sb Sb Se Se Sb Se S S Pd Pd S S S S Pd Pd S S S S Pd Pd S S S S Pd Pd S S S S Pd Pd S S S S Pd Pd S S S S Pd Pd S S S S Pd Pd S S S S Pd Pd S S S S Pd Pd S S S S Pd Pd S S S S Pd Pd S S S S Pd Pd S S S S Pd Pd S S S S Pd Pd S S S S Pd Pd S S S S Pd Pd S S S S Pd Pd S S", "substrate_atoms": 80, "positions_from_the_learned_potential_A": [[-6.99, -9.42, 7.66], [-5.0, -11.11, 8.53], [-5.0, -6.36, 8.48], [-6.99, -1.55, 9.66], [-6.99, -7.59, 9.72], [-4.99, -3.76, 10.64], [-4.99, -10.14, 10.91], [-6.99, -5.22, 11.74], [-6.99, -0.42, 11.99], [-4.99, -2.25, 12.81], [-6.99, -8.07, 13.76], [-4.99, -6.26, 14.54], [-4.99, -11.0, 14.76], [-6.99, -4.33, 15.65], [-6.99, -9.64, 15.93], [-4.99, -2.0, 16.65], [-4.99, -7.3, 16.93], [-6.99, -0.63, 17.82], [-6.99, -5.38, 18.03], [-4.99, -3.57, 18.81], [-6.99, -9.39, 19.76], [-4.99, -11.2, 20.54], [-4.99, -6.45, 20.75], [-6.99, -1.49, 21.64], [-6.99, -7.81, 21.92], [-4.99, -3.82, 22.64], [-4.99, -10.15, 22.92], [-6.99, -5.18, 23.81], [-6.99, -0.44, 24.02], [-4.99, -2.25, 24.8], [-6.97, -8.08, 25.74], [-4.97, -6.25, 26.55], [-4.98, -11.04, 26.8], [-6.97, -4.34, 27.58], [-6.97, -9.59, 27.92], [-4.97, -1.82, 28.74], [-4.97, -7.38, 28.89], [-6.98, -0.56, 29.96], [-6.97, -5.36, 29.95], [-5.0, -3.61, 30.81], [-10.98, -9.42, 7.66], [-8.99, -11.11, 8.53], [-8.99, -6.36, 8.48], [-2.99, -1.55, 9.66], [-3.0, -7.59, 9.72], [-8.99, -3.76, 10.64], [-8.98, -10.14, 10.91], [-3.0, -5.22, 11.74], [-3.0, -0.42, 11.99], [-1.0, -2.25, 12.81], [-2.99, -8.07, 13.76], [-8.98, -6.26, 14.54], [-8.98, -11.0, 14.76], [-2.99, -4.33, 15.65], [-10.98, -9.64, 15.93], [-1.0, -2.0, 16.65], [-8.98, -7.3, 16.93], [-2.99, -0.63, 17.82], [-2.99, -5.38, 18.03], [-8.98, -3.57, 18.81], [-10.98, -9.39, 19.76], [-8.98, -11.2, 20.54], [-8.98, -6.45, 20.75], [-2.99, -1.49, 21.64], [-2.99, -7.81, 21.92], [-8.98, -3.82, 22.64], [-8.98, -10.15, 22.92], [-2.99, -5.18, 23.81], [-2.99, -0.44, 24.02], [-1.0, -2.25, 24.8], [-2.98, -8.09, 25.74], [-8.97, -6.25, 26.56], [-8.96, -11.04, 26.8], [-2.98, -4.34, 27.6], [-10.96, -9.61, 27.91], [-1.0, -1.81, 28.73], [-8.97, -7.38, 28.91], [-2.98, -0.58, 30.01], [-2.99, -5.33, 29.99], [-8.95, -3.65, 30.79], [-4.62, -8.24, 52.82], [-9.45, -7.4, 52.81], [-7.48, -6.31, 52.18], [-7.47, -10.21, 52.17], [-6.34, -8.27, 51.61], [-9.48, -9.11, 51.62], [-8.33, -6.33, 49.16], [-3.5, -7.17, 49.14], [-5.48, -8.26, 48.56], [-9.47, -8.26, 48.56], [-10.6, -10.19, 47.96], [-7.47, -9.35, 47.97], [-4.62, -8.25, 45.47], [-9.46, -7.41, 45.47], [-7.47, -6.32, 44.88], [-7.47, -10.2, 44.87], [-6.34, -8.27, 44.27], [-9.48, -9.11, 44.28], [-8.33, -6.33, 41.78], [-3.49, -7.17, 41.77], [-5.48, -8.26, 41.18], [-9.47, -8.26, 41.18], [-10.6, -10.19, 40.58], [-7.47, -9.35, 40.59], [-4.62, -8.25, 38.09], [-9.46, -7.41, 38.09], [-7.48, -6.33, 37.5], [-7.47, -10.2, 37.49], [-6.33, -8.27, 36.89], [-9.48, -9.11, 36.9], [-8.32, -6.37, 34.42], [-3.47, -7.23, 34.39], [-5.47, -8.25, 33.74], [-9.44, -8.28, 33.73], [-10.58, -10.2, 33.08], [-7.44, -9.34, 33.08], [-8.61, -4.36, 52.82], [-5.46, -3.53, 52.81], [-3.49, -2.43, 52.18], [-3.48, -6.33, 52.17], [-2.34, -4.39, 51.61], [-5.49, -5.23, 51.62], [-4.34, -2.46, 49.16], [-7.49, -3.3, 49.14], [-9.47, -4.38, 48.56], [-5.48, -4.38, 48.56], [-6.61, -6.31, 47.96], [-3.48, -5.47, 47.97], [-8.61, -4.37, 45.47], [-5.47, -3.53, 45.47], [-3.48, -2.44, 44.88], [-3.48, -6.32, 44.87], [-2.35, -4.39, 44.27], [-5.49, -5.23, 44.28], [-4.34, -2.45, 41.78], [-7.49, -3.3, 41.77], [-9.47, -4.38, 41.18], [-5.48, -4.38, 41.18], [-6.61, -6.31, 40.58], [-3.48, -5.47, 40.59], [-8.61, -4.37, 38.09], [-5.47, -3.53, 38.09], [-3.48, -2.44, 37.49], [-3.48, -6.32, 37.5], [-2.34, -4.4, 36.9], [-5.49, -5.24, 36.92], [-4.34, -2.41, 34.54], [-7.48, -3.27, 34.52], [-9.46, -4.38, 33.95], [-5.47, -4.37, 33.95], [-6.59, -6.27, 33.24], [-3.46, -5.44, 33.33], [-4.62, -0.48, 52.82], [-5.46, -11.28, 52.81], [-11.47, -10.19, 52.18], [-7.47, -2.45, 52.17], [-6.34, -0.51, 51.61], [-1.5, -1.35, 51.62], [-4.34, -10.21, 49.16], [-7.49, -11.05, 49.14], [-5.48, -0.51, 48.56], [-1.49, -0.5, 48.56], [-2.62, -2.43, 47.96], [-7.47, -1.59, 47.97], [-4.62, -0.49, 45.47], [-5.47, -11.29, 45.47], [-11.46, -10.2, 44.88], [-7.47, -2.44, 44.87], [-6.34, -0.51, 44.27], [-1.5, -1.35, 44.28], [-4.34, -10.21, 41.78], [-7.49, -11.05, 41.77], [-5.48, -0.51, 41.18], [-1.49, -0.5, 41.18], [-2.62, -2.43, 40.58], [-7.47, -1.59, 40.59], [-4.62, -0.49, 38.09], [-5.47, -11.29, 38.09], [-11.47, -10.2, 37.5], [-7.47, -2.44, 37.49], [-6.34, -0.51, 36.9], [-1.5, -1.35, 36.91], [-4.31, -10.2, 34.3], [-7.47, -11.01, 34.32], [-5.47, -0.48, 33.82], [-1.47, -0.5, 33.82], [-2.64, -2.43, 33.33], [-7.44, -1.61, 33.27]], "relaxed_positions_A": [[-6.99, -9.42, 7.66], [-5.0, -11.11, 8.53], [-5.0, -6.36, 8.48], [-6.99, -1.55, 9.66], [-6.99, -7.59, 9.72], [-4.99, -3.76, 10.64], [-4.99, -10.14, 10.91], [-6.99, -5.22, 11.74], [-6.99, -0.42, 11.99], [-4.99, -2.25, 12.81], [-6.99, -8.07, 13.76], [-4.99, -6.26, 14.54], [-4.99, -11.0, 14.76], [-6.99, -4.33, 15.65], [-6.99, -9.64, 15.93], [-4.99, -2.0, 16.65], [-4.99, -7.3, 16.93], [-6.99, -0.63, 17.82], [-6.99, -5.38, 18.03], [-4.99, -3.57, 18.81], [-6.99, -9.39, 19.76], [-4.99, -11.2, 20.54], [-4.99, -6.45, 20.75], [-6.99, -1.49, 21.64], [-6.99, -7.81, 21.92], [-4.99, -3.82, 22.64], [-4.99, -10.15, 22.92], [-6.99, -5.18, 23.81], [-6.99, -0.44, 24.02], [-4.99, -2.25, 24.8], [-6.97, -8.09, 25.73], [-4.97, -6.24, 26.53], [-4.98, -11.03, 26.78], [-6.96, -4.34, 27.56], [-6.97, -9.59, 27.91], [-4.97, -1.8, 28.73], [-4.97, -7.36, 28.87], [-6.98, -0.54, 29.95], [-6.96, -5.33, 29.94], [-5.0, -3.58, 30.8], [-10.98, -9.42, 7.66], [-8.99, -11.11, 8.53], [-8.99, -6.36, 8.48], [-2.99, -1.55, 9.66], [-3.0, -7.59, 9.72], [-8.99, -3.76, 10.64], [-8.98, -10.14, 10.91], [-3.0, -5.22, 11.74], [-3.0, -0.42, 11.99], [-1.0, -2.25, 12.81], [-2.99, -8.07, 13.76], [-8.98, -6.26, 14.54], [-8.98, -11.0, 14.76], [-2.99, -4.33, 15.65], [-10.98, -9.64, 15.93], [-1.0, -2.0, 16.65], [-8.98, -7.3, 16.93], [-2.99, -0.63, 17.82], [-2.99, -5.38, 18.03], [-8.98, -3.57, 18.81], [-10.98, -9.39, 19.76], [-8.98, -11.2, 20.54], [-8.98, -6.45, 20.75], [-2.99, -1.49, 21.64], [-2.99, -7.81, 21.92], [-8.98, -3.82, 22.64], [-8.98, -10.15, 22.92], [-2.99, -5.18, 23.81], [-2.99, -0.44, 24.02], [-1.0, -2.25, 24.8], [-2.98, -8.1, 25.72], [-8.96, -6.26, 26.52], [-8.96, -11.03, 26.78], [-2.98, -4.33, 27.59], [-10.96, -9.59, 27.9], [-1.0, -1.79, 28.72], [-8.97, -7.36, 28.88], [-2.98, -0.56, 30.01], [-2.99, -5.32, 29.97], [-8.94, -3.62, 30.78], [-4.62, -8.24, 52.85], [-9.45, -7.4, 52.83], [-7.48, -6.31, 52.2], [-7.46, -10.21, 52.2], [-6.33, -8.27, 51.64], [-9.48, -9.11, 51.65], [-8.32, -6.33, 49.18], [-3.49, -7.17, 49.17], [-5.47, -8.26, 48.58], [-9.47, -8.26, 48.59], [-10.6, -10.19, 47.99], [-7.46, -9.35, 47.99], [-4.61, -8.25, 45.5], [-9.46, -7.41, 45.5], [-7.47, -6.32, 44.9], [-7.47, -10.2, 44.9], [-6.33, -8.27, 44.3], [-9.48, -9.11, 44.31], [-8.33, -6.33, 41.81], [-3.49, -7.17, 41.8], [-5.47, -8.26, 41.2], [-9.47, -8.26, 41.21], [-10.6, -10.19, 40.61], [-7.46, -9.35, 40.61], [-4.61, -8.25, 38.12], [-9.46, -7.41, 38.12], [-7.47, -6.32, 37.51], [-7.47, -10.2, 37.51], [-6.33, -8.28, 36.9], [-9.48, -9.11, 36.91], [-8.33, -6.37, 34.43], [-3.48, -7.24, 34.41], [-5.48, -8.26, 33.78], [-9.45, -8.28, 33.76], [-10.58, -10.2, 33.09], [-7.44, -9.34, 33.09], [-8.61, -4.36, 52.85], [-5.46, -3.52, 52.83], [-3.49, -2.43, 52.2], [-3.47, -6.33, 52.2], [-2.34, -4.39, 51.64], [-5.48, -5.23, 51.65], [-4.33, -2.45, 49.18], [-7.48, -3.29, 49.17], [-9.47, -4.38, 48.58], [-5.47, -4.38, 48.59], [-6.61, -6.31, 47.99], [-3.47, -5.47, 47.99], [-8.61, -4.37, 45.5], [-5.47, -3.53, 45.5], [-3.48, -2.44, 44.9], [-3.48, -6.32, 44.9], [-2.34, -4.39, 44.3], [-5.48, -5.23, 44.31], [-4.34, -2.45, 41.81], [-7.48, -3.29, 41.8], [-9.47, -4.38, 41.2], [-5.47, -4.38, 41.21], [-6.61, -6.31, 40.61], [-3.47, -5.47, 40.61], [-8.61, -4.37, 38.12], [-5.47, -3.53, 38.12], [-3.48, -2.44, 37.51], [-3.48, -6.32, 37.52], [-2.34, -4.4, 36.92], [-5.49, -5.24, 36.93], [-4.36, -2.41, 34.53], [-7.49, -3.28, 34.51], [-9.47, -4.39, 33.93], [-5.48, -4.37, 33.95], [-6.6, -6.28, 33.25], [-3.47, -5.45, 33.33], [-4.62, -0.48, 52.85], [-5.46, -11.28, 52.83], [-11.47, -10.19, 52.2], [-7.46, -2.45, 52.2], [-6.33, -0.51, 51.64], [-1.49, -1.35, 51.65], [-4.33, -10.21, 49.18], [-7.48, -11.05, 49.17], [-5.47, -0.5, 48.58], [-1.48, -0.5, 48.59], [-2.62, -2.43, 47.99], [-7.46, -1.59, 47.99], [-4.61, -0.49, 45.5], [-5.47, -11.28, 45.5], [-11.46, -10.2, 44.9], [-7.47, -2.44, 44.9], [-6.33, -0.51, 44.3], [-1.49, -1.35, 44.31], [-4.34, -10.21, 41.81], [-7.48, -11.05, 41.8], [-5.47, -0.5, 41.2], [-1.48, -0.5, 41.21], [-2.62, -2.43, 40.61], [-7.46, -1.59, 40.61], [-4.61, -0.49, 38.12], [-5.47, -11.28, 38.12], [-11.46, -10.2, 37.52], [-7.47, -2.44, 37.51], [-6.33, -0.51, 36.91], [-1.5, -1.35, 36.92], [-4.32, -10.22, 34.31], [-7.48, -11.03, 34.32], [-5.48, -0.49, 33.81], [-1.48, -0.52, 33.81], [-2.65, -2.45, 33.3], [-7.45, -1.63, 33.24]], "largest_force_eV_per_A": 0.027}, "run_times": ["structure search with the learned potential PET-MAD and D3 (188 atoms): 172 s on 16 vCPUs (AMD EPYC).", "r²SCAN+rVV10 potentials and edges of a bulk crystal in our DFT code, 2 runs (12 to 20 atoms): 5 to 27 s each on 16 vCPUs (AMD EPYC).", "HSE06 band edges of a bulk crystal in our DFT code, 2 runs (12 to 20 atoms): 8 to 43 s each on 16 vCPUs (AMD EPYC).", "r²SCAN+rVV10 relaxation of a slab in our DFT code, 3 runs (80 to 188 atoms): 97 to 704 s each on 16 vCPUs (Intel Xeon).", "r²SCAN+rVV10 single point of a slab in our DFT code, 3 runs (80 to 188 atoms): 82 to 704 s each on 16 vCPUs (Intel Xeon)."]}